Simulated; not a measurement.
{"formula": "La5Ge3Se", "space_group": "P6_3/mcm", "property": "orbital make-up of the electronic states", "method": {"name": "r²SCAN, with Löwdin's projections of the states", "program": "our DFT code", "known_error": "In our tests on 61 crystals, our DFT code and VASP agreed within 0.05 eV on a centre and 1 point on a share nine times in ten, but another choice of orbitals often changes a share by 10 to 60% of itself, and typically moves a centre by 0.1 eV, or by 0.3 for an early metal's d and 0.7 for a metal's p."}, "notes": ["Our DFT code projects the states on free atoms' orbitals, made orthogonal by Löwdin's method, and our own script averages over energy, so counts and shares are approximate.", "A shell's centre is the mean energy of the middle 80% of its filled states, over all its element's atoms, and its marks are the means around their 10% and 90% points. Its count includes its share of the bonds, so a formally empty shell has one too.", "Energies are from the Fermi level, and states are counted down to −12 eV, or −17 for La 5d, Ge 4s, Ge 4p and Se 4p. A shell may have gaps between its marks, so its centre is a mean and needn't be a level. Weight in a distant band can pull a mark far out, and the centre too.", "Densities of states are of both spins, and are converged to about 5%, except beside narrow peaks and in dips. Those at the Fermi level are averaged over about 0.1 eV, so beside a steep edge they take in its tail.", "The rest of the states lies in shells that aren't named, such as most elements' outer s, or in no orbital, as between the atoms. Most metals' empty p shells aren't projected on, so their neighbours' counts and shares take in part of that weight.", "The d shell of La is wide enough to take in part of the neighbours' states, so its weight in the filled states and at the Fermi level can be too high.", "The f shell of La is empty in the free atom, so its count is mixed in from other states, and its weight in the filled states and at the Fermi level depends much on the projection.", "These states are calculated without spin–orbit coupling, which would split Se 4p."], "caution": "The crystal's structure or ground state is in some doubt; see the notes after the results.", "values": {"filled_shells": {"La 5d": {"electrons_per_atom": 2.0, "centre_eV": -2.14, "lower_mark_eV": null, "upper_mark_eV": -0.5}, "La 4f": {"electrons_per_atom": 0.2, "centre_eV": -1.5, "lower_mark_eV": -4.4, "upper_mark_eV": -0.5}, "Ge 4s": {"electrons_per_atom": 1.4, "centre_eV": -7.73, "lower_mark_eV": -8.0, "upper_mark_eV": -7.0}, "Ge 4p": {"electrons_per_atom": 3.0, "centre_eV": -1.5, "lower_mark_eV": -2.4, "upper_mark_eV": -0.7}, "Se 4p": {"electrons_per_atom": 4.3, "centre_eV": -4.06, "lower_mark_eV": -4.7, "upper_mark_eV": -2.5}}, "states_at_the_fermi_level_per_eV_per_atom": 0.56, "mean_states_per_eV_per_atom_in_ranges_from_the_fermi_level": {"−1.5 to 0 eV": 0.76, "−0.3 to 0 eV": 0.37, "0 to 0.3 eV": 0.81, "0 to 1.5 eV": 0.88}, "shares_at_the_fermi_level_percent": {"La 5d": 82, "Ge 4p": 7, "La 4f": 6, "Se 4p": 1, "the rest": 4}, "states_at_the_fermi_level_per_eV_per_atom_of_its_element": {"La 5d": 0.83, "La 4f": 0.064, "Ge 4s": 0.008, "Ge 4p": 0.11, "Se 4p": 0.036}}, "structure": {"cell": {"a": 9.202, "c": 7.15}, "sites": [["La", "4d", "1/3", "2/3", 0], ["La", "6g", 0.2591, 0, 0.25], ["Ge", "6g", 0.6061, 0, 0.25], ["Se", "2b", 0, 0, 0]], "relaxed_in": "r²SCAN", "starting_structure": "a guess, made by putting other elements into another crystal's structure, and relaxing or resizing it with learned potentials"}, "ground_state": {"method": "r²SCAN", "program": "our DFT code", "energy_above_hull_meV_per_atom": 94, "magnetic_order": "ferromagnetic"}, "notes_on_the_results": {"notes": ["Part of La 5d lies far down, among the s bands, which pull its lower mark down to −6.6 eV, so that isn't given as a value.", "Within 1.5 eV of the Fermi level the density of states, per eV and atom and averaged over about 0.1 eV, is highest (1.72) at the upper end of that range. Within 1.5 eV of the Fermi level it is lowest (0.083) at −0.35 eV.", "The remaining notes are on the crystal's structure and ground state.", "DFT often gives a metal weak moments that the real one lacks, so this one's may not be real."]}, "run_times": {"this_property": ["Our DFT code, r²SCAN single point with density of states (18 atoms, 5×5×5 k-mesh, 9×9×9 k-mesh for the density of states, spin-polarised): 2.9 min on 16 vCPUs (Intel Xeon)."]}}